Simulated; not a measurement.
{"formula": "Sc3Mn2Si3", "space_group": "Cmcm", "property": "orbital make-up of the electronic states", "method": {"name": "r²SCAN, with Löwdin's projections of the states", "program": "our DFT code", "known_error": "In our tests on 61 crystals, our DFT code and VASP agreed within 0.05 eV on a centre and 1 point on a share nine times in ten, but another choice of orbitals often changes a share by 10 to 60% of itself, and typically moves a centre by 0.1 eV, or by 0.3 for an early metal's d and 0.7 for a metal's p."}, "notes": ["Our DFT code projects the states on free atoms' orbitals, made orthogonal by Löwdin's method, and our own script averages over energy, so counts and shares are approximate.", "A shell's centre is the mean energy of the middle 80% of its filled states, over all its element's atoms, and its marks are the means around their 10% and 90% points. Its count includes its share of the bonds, so a formally empty shell has one too.", "Energies are from the Fermi level, and states are counted down to −12 eV, or −17 for Sc 3d and Si 3p. A shell may have gaps between its marks, so its centre is a mean and needn't be a level. Weight in a distant band can pull a mark far out, and the centre too.", "Densities of states are of both spins, and are converged to about 5%, except beside narrow peaks and in dips. Those at the Fermi level are averaged over about 0.1 eV, so beside a steep edge they take in its tail.", "The rest of the states lies in shells that aren't named, such as most elements' outer s, or in no orbital, as between the atoms. Most metals' empty p shells aren't projected on, so their neighbours' counts and shares take in part of that weight.", "The d shell of Sc is wide enough to take in part of the neighbours' states, so its weight in the filled states and at the Fermi level can be too high.", "The remaining notes are on the crystal's structure and ground state.", "r²SCAN can give a metal moments that are too large, or that the real one lacks, and can choose the wrong order."], "structure": {"cell": {"a": 3.969, "b": 10.389, "c": 13.135}, "sites": [["Sc", "4c", 0, 0.1443, 0.25], ["Sc", "8f", 0, 0.4302, 0.1149], ["Mn", "8f", 0, 0.2801, 0.5855], ["Si", "4c", 0, 0.844, 0.25], ["Si", "8f", 0, 0.1046, 0.0407]], "relaxed_in": "r²SCAN", "starting_structure": "a guess, made by putting other elements into another crystal's structure, and relaxing or resizing it with learned potentials"}, "values": {"filled_shells": {"Sc 3d": {"electrons_per_atom": 1.9, "centre_eV": -1.84, "lower_mark_eV": -5.7, "upper_mark_eV": -0.2}, "Mn 3d": {"electrons_per_atom": 5.7, "centre_eV": -2.71, "lower_mark_eV": -4.2, "upper_mark_eV": -0.8}, "Si 3p": {"electrons_per_atom": 3.4, "centre_eV": -2.98, "lower_mark_eV": -5.5, "upper_mark_eV": -1.1}}, "states_at_the_fermi_level_per_eV_per_atom": 0.61, "mean_states_per_eV_per_atom_in_ranges_from_the_fermi_level": {"−1.5 to 0 eV": 0.64, "−0.3 to 0 eV": 0.67, "0 to 0.3 eV": 0.36, "0 to 1.5 eV": 0.71}, "shares_at_the_fermi_level_percent": {"Sc 3d": 46, "Mn 3d": 32, "Si 3p": 12, "the rest": 10}, "states_at_the_fermi_level_per_eV_per_atom_of_its_element": {"Sc 3d": 0.74, "Mn 3d": 0.78, "Si 3p": 0.2}}, "ground_state": {"method": "r²SCAN", "program": "our DFT code", "energy_above_hull_meV_per_atom": 2, "magnetic_order": "antiferromagnetic"}, "notes_on_the_results": {"notes": ["Within 1.5 eV of the Fermi level the density of states, per eV and atom and averaged over about 0.1 eV, is highest (1.16) at +1.25 eV. Within 1.5 eV of the Fermi level it is lowest (0.18) at +0.30 eV."]}, "run_times": {"this_property": ["Our DFT code, r²SCAN single point with density of states (16 atoms, 300 k-points, 1,620-point k-mesh for the density of states, spin-polarised): 3.3 min on 16 vCPUs (AMD EPYC)."]}}